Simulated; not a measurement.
{"material": "F-43m GaSb(110) on Pnma ScAlO₃(001)", "family": "junctions of semiconductors and insulators", "design": {"substrate": "ScAlO3", "film": "GaSb", "fit": 1}, "method": "One abrupt interface between two stoichiometric slabs in vacuum, at 0 K, with the film strained to the substrate. Indices are on the axes of each space group's standard setting. Each crystal was relaxed beforehand in r²SCAN+rVV10 in VASP. The learned potential PET-MAD ranked its faces and endings, and with D3 chose the arrangement, and but for magnetic metals and some other magnets set the film's thinning and inner displacements and each slab's far face, which DFT holds as they are. r²SCAN+rVV10 in our DFT code (PAW, 480 eV, dipole correction) relaxed up to 6 Å on each side of the interface, and the same atoms of each slab alone, for up to three pairs of endings. The values are those of the pair with the highest work of separation less the cost of its two cuts, which is the potential's less what the bare slabs gain in DFT. Band edges are those of the unstrained bulk crystals in HSE06, plus any spin–orbit shift from r²SCAN in VASP, lined up by the atoms' potentials in each slab's middle, and followed to the interface along any field there.", "check_against_measurements": {"summary": "The valence offsets were compared with published measurements on 103 pairs, whatever face was measured, and the conduction offsets on 40, many of them derived from measured gaps. They were 0.91 and 0.93 eV off (root mean square). Half of the valence offsets were within 0.38 eV, but 19 missed by over 1 eV, and the worst by 3.9 eV. Sorted afterwards, those with a face that is said to be made neutral by a partly filled plane, or with a warning of a field, did no better than predicting no change, and those with a gap of over 6 eV were about 1.2 eV off. The work and the dipole are unchecked. About a fifth of the library was added after this comparison: most of its magnets, ordered alloys and semimetals, every crystal of over 24 atoms, and those with Pr, Nd or a noble gas.", "properties": {"valence offset": {"bar": "missed, with a mean error in a change of 0.92 eV, against a bar of 0.35 and 1.76 for predicting no change", "least_change_taken_as_resolved": "0.95 eV"}, "conduction offset": {"bar": "missed, with a mean error in a change of 0.70 eV, against a bar of 0.35 and 1.42 for predicting no change", "least_change_taken_as_resolved": "0.95 eV"}}}, "known_limit": "Our DFT code often warns that a k-mesh, which is shifted off Γ, lacks the crystal's symmetry. For 107 bulk crystals with that warning, the HSE06 gaps were within 0.1 eV of VASP's. Its effect on the slabs is untested.", "warnings": ["Nothing tests how far the two crystals would react in time, or whether this interface could be grown. Other faces, endings or oxygen contents can give very different values."], "caution": "Some of these results are doubtful; see the notes after them.", "substrate": {"formula": "ScAlO3", "space_group": "Pnma", "lattice_lengths_A": [5.224, 7.183, 4.926], "face": "(001)", "cells_in_the_ending": 1, "outer_planes_before_relaxing": "O₂, O at 0.4 Å, Sc₂Al₂ at 0.9 Å, O at 1.5 Å", "on_the_relaxed_bare_face": "each element's outermost atom lies at a depth of 0.0 Å for O, 0.7 Å for Sc and 0.9 Å for Al", "hse06_gap_eV": 6.54, "r2scan_rvv10_gap_without_spin_orbit_coupling_eV": 5.15, "spin_orbit_coupling_included": false, "bare_ionisation_energy_eV": 7.71, "bare_electron_affinity_eV": 1.18}, "film": {"formula": "GaSb", "space_group": "F-43m", "lattice_lengths_A": [6.11, 6.11, 6.11], "face": "(110)", "cells_in_the_ending": 1, "outer_planes_before_relaxing": "GaSb, GaSb at 2.2 Å", "on_the_relaxed_bare_face": "each element's outermost atom lies at a depth of 0.0 Å for Sb and 0.8 Å for Ga", "note": "The lattice lengths are the unstrained crystal's, and the bare levels the strained film's.", "hse06_gap_eV": 0.61, "r2scan_rvv10_gap_without_spin_orbit_coupling_eV": 0.49, "spin_orbit_coupling_included": true, "bare_ionisation_energy_eV": 4.49, "bare_electron_affinity_eV": 3.88}, "fit": "3 cells of GaSb(110) on 2 of ScAlO₃(001), with [1-1-2] along [010], in 75.0 Å² and 226 atoms; the film is strained by −1.3% and −4.0% in the plane and +1.9% along its normal", "values": {"valence_offset_eV": 3.82, "conduction_offset_eV": -2.1, "work_of_separation_J_per_m2": 0.64, "shortest_distance_across_A": 1.91, "interface_dipole_eV": 0.6, "alignment": "straddling (type I), with the lower conduction edge in GaSb and the higher valence edge in GaSb"}, "standard_errors": {}, "definitions": {"valence_offset_eV": "The film's valence edge less the substrate's.", "conduction_offset_eV": "The film's conduction edge less the substrate's.", "work_of_separation_J_per_m2": "The energy to part the interface into two relaxed slabs, with the film still strained.", "shortest_distance_across_A": "The shortest distance between an atom of the substrate and one of the film.", "interface_dipole_eV": "How far joining raises the film's levels against the substrate's, from where a common vacuum level puts them."}, "search": ["the learned potential PET-MAD, with D3's dispersion, relaxed 32 placings, and has a work of separation of 0.70 J/m² for this one", "ScAlO₃ ends, before relaxing and in one cell of its face, in O₂, O at 0.4 Å, Sc₂Al₂ at 0.9 Å, O at 1.5 Å", "GaSb ends, before relaxing and in one cell of its face, in GaSb, GaSb at 2.2 Å"], "other_endings": [], "bonding": "shortest distance across 1.91 Å (Ga–O, the film's atom first); contacts within 1.17 times their covalent radii and 0.7 Å of both atoms' shortest: Ga–O 4.0 per nm² at 1.91–2.05 Å, Sb–Sc 5.3 per nm² at 2.89–3.55 Å", "structure": {"cell_A": [[0.0, 7.183, 0.0], [-10.447, 0.0, 0.0], [0.0, 0.0, 57.6]], "symbols": "O O O Sc Al Al Sc O O O O O O Sc Al Al Sc O O O O O O Sc Al Al Sc O O O O O O Sc Al Al Sc O O O O O O Sc Al Al Sc O O O O O O Sc Al Al Sc O O O O O O Sc Al Al Sc O O O O O O Sc Al Al Sc O O O O O O Sc Al Al Sc O O O O O O Sc Al Al Sc O O O O O O Sc Al Al Sc O O O O O O Sc Al Al Sc O O O O O O Sc Al Al Sc O O O O O O Sc Al Al Sc O O O O O O Sc Al Al Sc O O O O O O Sc Al Al Sc O O O Ga Sb Ga Sb Ga Sb Ga Sb Ga Sb Ga Sb Ga Sb Ga Sb Ga Sb Ga Sb Ga Sb Ga Sb Ga Sb Ga Sb Ga Sb Ga Sb Ga Sb Ga Sb Ga Sb Ga Sb Ga Sb Ga Sb Ga Sb Ga Sb Ga Sb Ga Sb Ga Sb Ga Sb Ga Sb Ga Sb Ga Sb Ga Sb Ga Sb", "substrate_atoms": 160, "positions_from_the_learned_potential_A": [[-4.37, 3.78, 7.21], [-4.38, 7.0, 7.21], [-2.78, 1.8, 7.52], [-0.11, 5.39, 7.89], [-2.73, 0.04, 8.07], [-2.73, 3.55, 8.07], [-4.88, 1.79, 7.95], [-2.25, 5.39, 8.08], [-1.07, 3.15, 8.96], [-1.07, 0.44, 8.96], [-3.59, 3.23, 9.65], [-3.6, 0.36, 9.65], [-4.98, 5.39, 9.89], [-2.24, 1.8, 10.35], [-5.24, 0.01, 10.48], [-5.24, 3.58, 10.48], [-3.0, 5.39, 10.66], [-0.23, 1.8, 11.08], [-1.58, 4.05, 11.45], [-1.58, 6.72, 11.44], [-4.21, 4.05, 12.02], [-4.21, 6.72, 12.02], [-2.84, 1.8, 12.37], [-0.36, 5.39, 12.85], [-2.61, 0.0, 12.96], [-2.61, 3.59, 12.96], [-4.86, 1.8, 13.06], [-2.39, 5.39, 13.54], [-1.02, 3.16, 13.9], [-1.02, 0.43, 13.9], [-3.63, 3.16, 14.48], [-3.63, 0.43, 14.48], [-5.0, 5.39, 14.83], [-2.25, 1.8, 15.32], [-5.22, 0.0, 15.42], [-5.22, 3.59, 15.42], [-2.98, 5.39, 15.52], [-0.22, 1.8, 16.0], [-1.59, 4.03, 16.36], [-1.59, 6.75, 16.36], [-4.21, 4.03, 16.94], [-4.21, 6.75, 16.94], [-2.84, 1.8, 17.3], [-0.36, 5.39, 17.78], [-2.61, 0.0, 17.88], [-2.61, 3.59, 17.88], [-4.86, 1.8, 17.99], [-2.39, 5.39, 18.47], [-1.02, 3.16, 18.82], [-1.02, 0.43, 18.82], [-3.63, 3.16, 19.4], [-3.63, 0.43, 19.4], [-5.0, 5.39, 19.76], [-2.25, 1.8, 20.24], [-5.22, 0.0, 20.35], [-5.22, 3.59, 20.35], [-2.98, 5.39, 20.45], [-0.22, 1.8, 20.93], [-1.6, 4.04, 21.3], [-1.6, 6.74, 21.32], [-4.19, 4.03, 21.89], [-4.19, 6.75, 21.89], [-2.87, 1.8, 22.28], [-0.34, 5.36, 22.71], [-2.62, 0.02, 22.84], [-2.6, 3.6, 22.82], [-4.88, 1.8, 22.86], [-2.39, 5.41, 23.44], [-0.99, 3.21, 23.71], [-1.08, 0.48, 23.77], [-3.61, 3.22, 24.49], [-3.76, 0.55, 24.55], [-4.99, 5.37, 24.92], [-2.14, 1.94, 25.29], [-5.4, 7.14, 25.11], [-5.25, 3.6, 25.14], [-2.74, 5.28, 25.4], [-0.06, 1.78, 25.78], [-1.54, 3.93, 26.07], [-1.7, 6.85, 26.21], [-9.6, 3.78, 7.21], [-9.6, 7.0, 7.21], [-8.01, 1.8, 7.52], [-5.34, 5.39, 7.89], [-7.96, 0.04, 8.07], [-7.96, 3.55, 8.07], [-10.1, 1.79, 7.95], [-7.47, 5.39, 8.08], [-6.29, 3.15, 8.96], [-6.29, 0.44, 8.96], [-8.82, 3.23, 9.65], [-8.82, 0.36, 9.65], [-10.2, 5.39, 9.89], [-7.46, 1.8, 10.35], [-0.02, 0.01, 10.48], [-0.02, 3.58, 10.48], [-8.22, 5.39, 10.66], [-5.46, 1.8, 11.08], [-6.81, 4.05, 11.45], [-6.81, 6.72, 11.44], [-9.43, 4.05, 12.02], [-9.43, 6.72, 12.02], [-8.06, 1.8, 12.37], [-5.59, 5.39, 12.85], [-7.84, 0.0, 12.96], [-7.84, 3.59, 12.96], [-10.08, 1.8, 13.06], [-7.61, 5.39, 13.54], [-6.24, 3.16, 13.9], [-6.24, 0.43, 13.9], [-8.85, 3.16, 14.48], [-8.85, 0.43, 14.48], [-10.22, 5.39, 14.83], [-7.47, 1.8, 15.32], [0.0, 0.0, 15.42], [0.0, 3.59, 15.42], [-8.2, 5.39, 15.52], [-5.45, 1.8, 16.0], [-6.82, 4.03, 16.36], [-6.82, 6.75, 16.36], [-9.43, 4.03, 16.94], [-9.43, 6.75, 16.94], [-8.06, 1.8, 17.3], [-5.59, 5.39, 17.78], [-7.84, 0.0, 17.88], [-7.84, 3.59, 17.88], [-10.08, 1.8, 17.99], [-7.61, 5.39, 18.47], [-6.24, 3.16, 18.82], [-6.24, 0.43, 18.82], [-8.85, 3.16, 19.4], [-8.85, 0.43, 19.4], [-10.22, 5.39, 19.76], [-7.47, 1.8, 20.24], [0.0, 0.0, 20.35], [0.0, 3.59, 20.35], [-8.2, 5.39, 20.45], [-5.45, 1.8, 20.93], [-6.81, 4.04, 21.3], [-6.82, 6.72, 21.27], [-9.42, 4.03, 21.88], [-9.44, 6.74, 21.91], [-8.06, 1.78, 22.21], [-5.62, 5.39, 22.65], [-7.83, 0.03, 22.81], [-7.82, 3.55, 22.84], [-10.09, 1.83, 22.92], [-7.59, 5.39, 23.45], [-6.15, 3.26, 23.67], [-6.16, 0.36, 23.57], [-8.84, 3.06, 24.27], [-8.86, 0.38, 24.42], [-10.17, 5.44, 24.8], [-8.08, 1.75, 25.79], [-0.12, 0.02, 25.23], [-10.34, 3.63, 25.36], [-8.14, 5.62, 25.38], [-5.94, 2.31, 26.17], [-8.84, 3.87, 26.56], [-6.9, 7.09, 26.05], [-4.97, 2.56, 49.59], [-2.49, 2.42, 50.39], [-1.76, 3.34, 47.99], [-2.62, 5.8, 47.83], [-1.73, 6.97, 45.66], [-2.6, 2.24, 45.71], [-1.75, 3.37, 43.48], [-9.59, 3.42, 43.48], [-1.75, 6.96, 41.28], [-2.62, 2.22, 41.28], [-1.75, 3.37, 39.08], [-9.59, 3.42, 39.08], [-1.75, 6.96, 36.88], [-2.62, 2.22, 36.88], [-1.75, 3.37, 34.67], [-9.59, 3.42, 34.68], [-1.76, 6.94, 32.45], [-2.62, 2.21, 32.49], [-1.81, 3.35, 30.25], [-9.62, 3.35, 30.3], [-1.53, 7.13, 28.13], [-2.8, 2.18, 28.16], [-8.45, 4.96, 49.59], [-5.98, 4.82, 50.39], [-5.25, 5.74, 47.99], [-6.1, 1.01, 47.83], [-5.22, 2.18, 45.66], [-6.08, 4.63, 45.71], [-5.24, 5.76, 43.48], [-2.62, 5.81, 43.48], [-5.24, 2.17, 41.28], [-6.1, 4.61, 41.28], [-5.24, 5.76, 39.08], [-2.62, 5.81, 39.08], [-5.24, 2.17, 36.88], [-6.1, 4.61, 36.88], [-5.24, 5.76, 34.67], [-2.62, 5.81, 34.68], [-5.24, 2.19, 32.46], [-6.1, 4.63, 32.49], [-5.18, 5.81, 30.33], [-2.57, 5.81, 30.23], [-5.38, 2.39, 28.11], [-5.9, 4.88, 28.07], [-1.49, 0.17, 49.59], [-9.46, 0.03, 50.39], [-8.73, 0.95, 47.99], [-9.58, 3.41, 47.83], [-8.7, 4.58, 45.66], [-9.56, 7.03, 45.71], [-8.72, 0.98, 43.48], [-6.1, 1.02, 43.48], [-8.72, 4.57, 41.28], [-9.59, 7.01, 41.28], [-8.72, 0.98, 39.08], [-6.1, 1.02, 39.08], [-8.72, 4.57, 36.88], [-9.59, 7.01, 36.88], [-8.72, 0.98, 34.67], [-6.1, 1.02, 34.68], [-8.73, 4.54, 32.46], [-9.6, 6.97, 32.51], [-8.71, 0.93, 30.34], [-6.13, 1.04, 30.28], [-8.51, 4.58, 28.29], [-9.39, 7.06, 28.07]], "relaxed_positions_A": [[-4.37, 3.78, 7.21], [-4.38, 7.0, 7.21], [-2.78, 1.8, 7.52], [-0.11, 5.39, 7.89], [-2.73, 0.04, 8.07], [-2.73, 3.55, 8.07], [-4.88, 1.79, 7.95], [-2.25, 5.39, 8.08], [-1.07, 3.15, 8.96], [-1.07, 0.44, 8.96], [-3.59, 3.23, 9.65], [-3.6, 0.36, 9.65], [-4.98, 5.39, 9.89], [-2.24, 1.8, 10.35], [-5.24, 0.01, 10.48], [-5.24, 3.58, 10.48], [-3.0, 5.39, 10.66], [-0.23, 1.8, 11.08], [-1.58, 4.05, 11.45], [-1.58, 6.72, 11.44], [-4.21, 4.05, 12.02], [-4.21, 6.72, 12.02], [-2.84, 1.8, 12.37], [-0.36, 5.39, 12.85], [-2.61, 0.0, 12.96], [-2.61, 3.59, 12.96], [-4.86, 1.8, 13.06], [-2.39, 5.39, 13.54], [-1.02, 3.16, 13.9], [-1.02, 0.43, 13.9], [-3.63, 3.16, 14.48], [-3.63, 0.43, 14.48], [-5.0, 5.39, 14.83], [-2.25, 1.8, 15.32], [-5.22, 0.0, 15.42], [-5.22, 3.59, 15.42], [-2.98, 5.39, 15.52], [-0.22, 1.8, 16.0], [-1.59, 4.03, 16.36], [-1.59, 6.75, 16.36], [-4.21, 4.03, 16.94], [-4.21, 6.75, 16.94], [-2.84, 1.8, 17.3], [-0.36, 5.39, 17.78], [-2.61, 0.0, 17.88], [-2.61, 3.59, 17.88], [-4.86, 1.8, 17.99], [-2.39, 5.39, 18.47], [-1.02, 3.16, 18.82], [-1.02, 0.43, 18.82], [-3.63, 3.16, 19.4], [-3.63, 0.43, 19.4], [-5.0, 5.39, 19.76], [-2.25, 1.8, 20.24], [-5.22, 0.0, 20.35], [-5.22, 3.59, 20.35], [-2.98, 5.39, 20.45], [-0.22, 1.8, 20.93], [-1.6, 4.04, 21.28], [-1.6, 6.75, 21.29], [-4.19, 4.04, 21.88], [-4.19, 6.74, 21.88], [-2.86, 1.81, 22.26], [-0.35, 5.36, 22.71], [-2.63, 0.02, 22.84], [-2.59, 3.6, 22.82], [-4.87, 1.82, 22.87], [-2.39, 5.41, 23.42], [-0.97, 3.23, 23.67], [-1.06, 0.44, 23.71], [-3.61, 3.22, 24.46], [-3.76, 0.56, 24.51], [-4.99, 5.39, 24.88], [-2.15, 1.95, 25.35], [-5.41, 7.18, 25.1], [-5.25, 3.6, 25.13], [-2.76, 5.29, 25.4], [-0.08, 1.78, 25.72], [-1.54, 3.94, 26.04], [-1.71, 6.86, 26.16], [-9.6, 3.78, 7.21], [-9.6, 7.0, 7.21], [-8.01, 1.8, 7.52], [-5.34, 5.39, 7.89], [-7.96, 0.04, 8.07], [-7.96, 3.55, 8.07], [-10.1, 1.79, 7.95], [-7.47, 5.39, 8.08], [-6.29, 3.15, 8.96], [-6.29, 0.44, 8.96], [-8.82, 3.23, 9.65], [-8.82, 0.36, 9.65], [-10.2, 5.39, 9.89], [-7.46, 1.8, 10.35], [-0.02, 0.01, 10.48], [-0.02, 3.58, 10.48], [-8.22, 5.39, 10.66], [-5.46, 1.8, 11.08], [-6.81, 4.05, 11.45], [-6.81, 6.72, 11.44], [-9.43, 4.05, 12.02], [-9.43, 6.72, 12.02], [-8.06, 1.8, 12.37], [-5.59, 5.39, 12.85], [-7.84, 0.0, 12.96], [-7.84, 3.59, 12.96], [-10.08, 1.8, 13.06], [-7.61, 5.39, 13.54], [-6.24, 3.16, 13.9], [-6.24, 0.43, 13.9], [-8.85, 3.16, 14.48], [-8.85, 0.43, 14.48], [-10.22, 5.39, 14.83], [-7.47, 1.8, 15.32], [0.0, 0.0, 15.42], [0.0, 3.59, 15.42], [-8.2, 5.39, 15.52], [-5.45, 1.8, 16.0], [-6.82, 4.03, 16.36], [-6.82, 6.75, 16.36], [-9.43, 4.03, 16.94], [-9.43, 6.75, 16.94], [-8.06, 1.8, 17.3], [-5.59, 5.39, 17.78], [-7.84, 0.0, 17.88], [-7.84, 3.59, 17.88], [-10.08, 1.8, 17.99], [-7.61, 5.39, 18.47], [-6.24, 3.16, 18.82], [-6.24, 0.43, 18.82], [-8.85, 3.16, 19.4], [-8.85, 0.43, 19.4], [-10.22, 5.39, 19.76], [-7.47, 1.8, 20.24], [0.0, 0.0, 20.35], [0.0, 3.59, 20.35], [-8.2, 5.39, 20.45], [-5.45, 1.8, 20.93], [-6.82, 4.04, 21.28], [-6.83, 6.72, 21.26], [-9.41, 4.04, 21.86], [-9.43, 6.73, 21.89], [-8.06, 1.78, 22.19], [-5.62, 5.39, 22.67], [-7.83, 0.03, 22.8], [-7.82, 3.55, 22.83], [-10.09, 1.83, 22.94], [-7.59, 5.39, 23.44], [-6.15, 3.29, 23.64], [-6.17, 0.38, 23.54], [-8.84, 3.06, 24.25], [-8.86, 0.38, 24.39], [-10.16, 5.44, 24.78], [-8.09, 1.73, 25.78], [-0.14, 0.01, 25.21], [-10.34, 3.62, 25.33], [-8.14, 5.6, 25.39], [-5.93, 2.25, 26.1], [-8.86, 3.83, 26.53], [-6.91, 7.08, 26.03], [-4.99, 2.49, 49.57], [-2.51, 2.35, 50.37], [-1.78, 3.27, 47.98], [-2.64, 5.73, 47.82], [-1.75, 6.9, 45.65], [-2.62, 2.16, 45.7], [-1.77, 3.3, 43.47], [-9.61, 3.34, 43.47], [-1.77, 6.89, 41.27], [-2.64, 2.15, 41.27], [-1.77, 3.3, 39.07], [-9.61, 3.34, 39.07], [-1.77, 6.89, 36.86], [-2.64, 2.15, 36.86], [-1.77, 3.3, 34.66], [-9.61, 3.34, 34.66], [-1.8, 6.87, 32.44], [-2.65, 2.14, 32.47], [-1.84, 3.26, 30.26], [-9.65, 3.3, 30.28], [-1.56, 7.07, 28.13], [-2.85, 2.11, 28.15], [-8.47, 4.88, 49.57], [-6.0, 4.74, 50.37], [-5.27, 5.66, 47.98], [-6.12, 0.94, 47.82], [-5.24, 2.11, 45.65], [-6.1, 4.56, 45.7], [-5.26, 5.69, 43.47], [-2.64, 5.74, 43.47], [-5.26, 2.1, 41.27], [-6.12, 4.54, 41.27], [-5.26, 5.69, 39.07], [-2.64, 5.74, 39.07], [-5.26, 2.1, 36.86], [-6.12, 4.54, 36.86], [-5.26, 5.69, 34.66], [-2.64, 5.74, 34.66], [-5.26, 2.12, 32.45], [-6.13, 4.57, 32.46], [-5.18, 5.75, 30.32], [-2.58, 5.73, 30.2], [-5.42, 2.29, 28.09], [-5.92, 4.8, 28.04], [-1.51, 0.09, 49.57], [-9.48, -0.05, 50.37], [-8.75, 0.87, 47.98], [-9.6, 3.34, 47.82], [-8.72, 4.5, 45.65], [-9.58, 6.95, 45.7], [-8.74, 0.9, 43.47], [-6.12, 0.95, 43.47], [-8.74, 4.49, 41.27], [-9.61, 6.94, 41.27], [-8.74, 0.9, 39.07], [-6.12, 0.95, 39.07], [-8.74, 4.49, 36.86], [-9.61, 6.94, 36.86], [-8.74, 0.9, 34.66], [-6.12, 0.95, 34.66], [-8.75, 4.48, 32.46], [-9.64, 6.9, 32.51], [-8.72, 0.89, 30.38], [-6.15, 0.96, 30.26], [-8.55, 4.56, 28.27], [-9.41, 7.05, 28.05]], "largest_force_eV_per_A": 0.051}, "notes_on_the_results": {"warnings": ["The joined cell has rearranged, moving an atom of O in ScAlO₃ by 2.1 Å, and another search could end elsewhere."]}, "run_times": ["structure search with the learned potential PET-MAD and D3 (226 atoms): 303 s on 16 vCPUs (AMD EPYC).", "r²SCAN+rVV10 potentials and edges of a bulk crystal in our DFT code, 2 runs (2 to 20 atoms): 4 to 5 s each on 16 vCPUs (AMD EPYC).", "HSE06 band edges of a bulk crystal in our DFT code, 2 runs (2 to 20 atoms): 8 to 11 s each on 16 vCPUs (AMD EPYC).", "r²SCAN+rVV10 relaxation of a slab in our DFT code, 3 runs (66 to 226 atoms): 117 to 991 s each on 16 vCPUs (Intel Xeon).", "r²SCAN+rVV10 single point of a slab in our DFT code, 3 runs (66 to 226 atoms): 54 to 352 s each on 16 vCPUs (Intel Xeon)."]}